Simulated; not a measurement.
{"reaction": "WH(O)F3 + SiH4 → WH2(O)F2 + SiH3F", "what": "Exchange of ligands in the gas: F on W changes places with H on the Si of SiH4.", "about": "One reaction of two uncharged molecules in the gas. The first is a precursor for atomic layer or chemical vapour deposition, a fragment of one or the product of its earlier exchanges, and the other a co-reactant, etchant, by-product or radical that it may meet. Such reactions run where doses overlap, and are only analogues of those on a surface. The reaction was listed by rule, so the same pair may react faster in another way, and its molecules may never have been made. Each is taken as a monomer, though some, such as BH3 and many of Al's, dimerise. Formulas show which atoms are joined, and no multiple bonds.", "method": {"program": "PySCF 2.15.1, in Gaussian basis sets with density fitting. Elements beyond Kr have scalar-relativistic core potentials, and lighter ones no relativity.", "search": "The learned potential OrbMol-v2 searched each molecule's shapes, conformers and spins. It sought the path from random guesses with the bonds half made, and by drawing the free molecules together, and followed each saddle down on both sides. Isomers of one complex are taken to interconvert freely.", "structures": "The lowest few forms of each molecule and the lowest path's saddles were relaxed in ωB97X-D3(BJ), in def2-TZVP with def2-SVP on C and H. So were that path's intermediates, and the reactants' complex and the deepest one where the potential binds them by over 34 kJ/mol, in one whole spin. That functional also gave the harmonic vibrations (by finite differences), the dipoles, the Mayer bond orders and the Hirshfeld charges, whose free atoms are spherical, spin-restricted Hartree–Fock ones. A structure that is marked as repeated is ωB97X-V's instead, as are its vibrations.", "energies": "Single points on those structures in def2-TZVPD, with no counterpoise correction. ωB97M-V is the main method, and each molecule has the spin that is lowest in it. Open shells are unrestricted, and so is a singlet saddle, pair's complex or molecule with a partly filled d shell, where ωB97X-D3(BJ) finds that lower. Those states were tested for stability only in that functional, from which the others start. The d⁰ molecules of Cr, Ru and Os were tested too, unless a doubt says otherwise, but are taken as open shells only where all four functionals prefer that by 8 kJ/mol or more, since exact exchange favours it. Other singlet molecules are restricted and untested. r²SCAN has no exact exchange, and usually puts barriers too low. Spin–orbit coupling is left out, but for the levels of free O, OH and halogen atoms, which are from separate first-order PBE0 runs in our DFT code.", "CCSD(T)": "On restricted Hartree–Fock orbitals with a frozen core, in def2-TZVPP, plus MP2's change on going to def2-QZVPP. It isn't extrapolated to a complete basis. Transition metals' outer s and p shells, and the d shells of Ga to Br and In to I, are correlated in these valence bases with no counterpoise correction, which overbinds their saddles and complexes (by up to 26 kJ/mol, or 39%, in a few tests in MP2).", "thermal_terms": "Ideal gases at 1 bar, of rigid rotors with unscaled harmonic vibrations, each in one conformer. The entropy of modes under about 100 cm⁻¹ is damped by Grimme's formula. All the methods share these terms.", "rates": "Transition-state theory from the free reactants over each saddle, with Eckart's tunnelling. That is in series with their meeting, as hard spheres 5 Å across, and with the products' parting, by detailed balance with such a meeting (or for a single product, with its falling apart at kT/h). They're forward rates, in the limit of high pressure, with any complex in a steady state. An error of 10 kJ/mol changes one eightfold at 300 °C. The shared entropies' error can be tenfold too, and isn't in the spread."}, "known_errors": ["Against measurements on small molecules, ωB97M-V missed three of our five marks. Its reaction enthalpies are off by 7 kJ/mol on average (8%) in 27 cases with no transition metal, which passed, and by 20 (24%) in 14 with one, which missed. Its 16 rates of abstraction are off threefold on average, which passed. Its 12 other rates are off twentyfold, and their changes between like cases by 106%, which missed. The worst are its only two of transition metals: Ti(NMe2)4 with NH3 is ten million times too slow, for no known reason, and Fe(CO)4 with H2, which changes spin, 20,000 times too fast. Its 20 activation energies are off by 7 kJ/mol (42%), which missed. In that order CCSD(T), which lacks that Ti case, is off by 6%, 16%, elevenfold, eightfold and 21%. Four more cases have no calculated rate. Nearly all the rates are of silanes and germanes, and none is of Mo, W, Ru, Rh or Ir, nor of an exchange between centres, a silylation, an addition to an oxo or a transfer of O.", "In 47 random cases with a rate, most of them small, a separate search from other random starts gave one over ten times higher in 1 (2%), by 300,000 times, and over ten times lower in 2.", "DFT refines only the potential's lowest saddle for a stage, unless that fails. "], "molecules": {"WH(O)F3": {"spin": "singlet", "reacting_bonds": ["W–F 1.85 Å, order 1.03"], "charges_e": ["W +0.90"], "dipole_D": 0.6, "symmetry_number": 1}, "SiH4": {"spin": "singlet", "reacting_bonds": ["Si–H 1.48 Å, order 0.96"], "charges_e": ["Si +0.29"], "dipole_D": 0.0, "symmetry_number": 12}, "WH2(O)F2": {"spin": "singlet", "reacting_bonds": ["W–H 1.69 Å, order 0.95"], "charges_e": ["W +0.80"], "dipole_D": 0.5, "symmetry_number": 1}, "SiH3F": {"spin": "singlet", "reacting_bonds": ["Si–F 1.61 Å, order 1.06"], "charges_e": ["Si +0.43"], "dipole_D": 1.32, "symmetry_number": 3}}, "reaction_enthalpy_at_298_K_kJ_mol": {"ωB97M-V": -9.7, "PW6B95-D3(BJ)": -6.0, "PBE0-D3(BJ)": -3.9, "r²SCAN-D4": 8.5, "CCSD(T)": -13.3, "range": "21.8 kJ/mol, 263% of their mean size", "signs": "differ"}, "of_which_zero_point_kJ_mol": 3.9, "reaction_entropy_at_298_K_J_mol_K": 18.0, "ωB97M-V_reaction_free_energy_at_1_bar_kJ_mol": {"100 °C": -16.3, "200 °C": -18.0, "300 °C": -19.5, "400 °C": -21.1}, "paths": [{"whole_spin": "singlet", "tries": 192, "path": "The lowest found. A lower one may exist.", "stages": [{"repeated": "So it was repeated in ωB97X-V, which gave any structure and vibrations here. ", "saddle_between": "the reactants' complex and the products' complex, by descents in DFT", "imaginary_mode_cm-1": "189i", "enthalpy_over_the_free_reactants_at_298_K_kJ_mol": {"ωB97M-V": 68.7, "PW6B95-D3(BJ)": 63.4, "PBE0-D3(BJ)": 67.3, "r²SCAN-D4": 70.6, "CCSD(T)": 65.8, "range": "7.2 kJ/mol, 11% of their mean size", "signs": "agree"}, "of_which_zero_point_kJ_mol": 8.9, "entropy_at_298_K_J_mol_K": -146.5, "parting": ["W–F 2.09 Å, order 0.43", "Si–H 1.65 Å, order 0.50"], "forming": ["W–H 1.85 Å, order 0.43", "Si–F 1.98 Å, order 0.44"], "other_bonds_between_the_two": ["W–Si 3.00 Å, order 0.22"], "charge_on_the_first_reactants_atoms_e": -0.07, "structure_Å": "W 0.00 0.00 0.00; F 0.37 2.05 -0.22; F 1.78 -0.21 0.43; F -0.30 0.14 -1.84; H -0.48 0.63 1.51; O -0.73 -1.47 0.35; Si -1.54 2.56 -0.26; H -1.25 3.08 -1.61; H -3.03 2.42 -0.22; H -1.23 3.35 0.95; H -1.60 0.92 -0.08"}], "lowest_complexes_found": [{"what": "the products' complex", "enthalpy_over_the_free_reactants_at_298_K_kJ_mol": {"ωB97M-V": -37.0, "PW6B95-D3(BJ)": -32.7, "PBE0-D3(BJ)": -25.3, "r²SCAN-D4": -18.4, "range": "18.6 kJ/mol, 66% of their mean size", "signs": "agree"}, "entropy_at_298_K_J_mol_K": -122.9, "parting": ["W–F 2.51 Å, order 0.12", "Si–H 3.35 Å, order 0.00"], "forming": ["W–H 1.70 Å, order 0.95", "Si–F 1.64 Å, order 0.90"], "charge_on_the_first_reactants_atoms_e": -0.17}]}], "rates": {"°C": [100, 200, 300, 400], "log10_rate_constant_cm3_per_molecule_and_s": {"ωB97M-V": [-23.7, -21.5, -20.1, -19.0], "PW6B95-D3(BJ)": [-23.0, -20.9, -19.6, -18.6], "PBE0-D3(BJ)": [-23.5, -21.4, -19.9, -18.9], "r²SCAN-D4": [-24.0, -21.7, -20.2, -19.2], "CCSD(T)": [-23.3, -21.2, -19.8, -18.8], "range": [1.0, 0.8, 0.6, 0.6]}, "ωB97M-V_log10_chance_per_collision": [-14.3, -12.2, -10.8, -9.8], "ωB97M-V_limited_at_300_°C_by": "a saddle", "ωB97M-V_tunnelling_factor_at_the_highest_saddle": [1.0, 1.0, 1.0, 1.0]}, "doubts": ["Some of these results are doubtful; see the notes after them."], "notes_on_the_results": {"doubts": ["On the potential the singlet saddle's descent towards the reactants stops in a strained form, about 42 kJ/mol over them. The way between the two wasn't sought, so the barrier may be higher."]}, "run_times": ["search over shapes, conformers and spins, with the learned potential OrbMol-v2, 4 runs (5 to 6 atoms): 13 to 19 s each on 4 vCPUs (AMD EPYC, Intel Xeon).", "ωB97X-D3(BJ) relaxations and vibrations, and single points in four functionals, in PySCF, 3 runs (6 atoms): 139 to 171 s each on 8 vCPUs (AMD EPYC, Intel Xeon).", "ωB97X-D3(BJ) relaxations and vibrations, and single points in four functionals, in PySCF, 2 runs (5 atoms): 24 to 30 s each on 4 vCPUs (AMD EPYC).", "search for a reaction's path, with the learned potential OrbMol-v2, 2 runs (11 atoms): 218 to 559 s each on 16 vCPUs (AMD EPYC).", "ωB97X-D3(BJ) saddle search and vibrations, and single points in four functionals, in PySCF (11 atoms): 1,970 s on 8 vCPUs (AMD EPYC).", "ωB97X-V saddle search and vibrations, and single points in four functionals, in PySCF (11 atoms): 2,263 s on 32 vCPUs (Intel Xeon).", "ωB97X-D3(BJ) relaxation of a complex, its vibrations, and single points in four functionals, in PySCF (11 atoms): 653 s on 8 vCPUs (AMD EPYC).", "CCSD(T) in a triple-zeta basis, and MP2 in that and a quadruple-zeta one, in PySCF (11 atoms): 1,324 s on 16 vCPUs (AMD EPYC).", "CCSD(T) in a triple-zeta basis, and MP2 in that and a quadruple-zeta one, in PySCF, 2 runs (6 atoms): 212 to 277 s each on 8 vCPUs (AMD EPYC).", "CCSD(T) in a triple-zeta basis, and MP2 in that and a quadruple-zeta one, in PySCF, 2 runs (5 atoms): 18 to 38 s each on 4 vCPUs (AMD EPYC).", "search for forms with the ligands in other places, with the learned potential OrbMol-v2 (6 atoms): 33 s on 4 vCPUs (AMD EPYC)."]}